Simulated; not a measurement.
{"formula": "Ba3Ga2Te6", "space_group": "C2/c", "property": "orbital make-up of the electronic states", "method": {"name": "r²SCAN+rVV10, with Löwdin's projections of the states", "program": "our DFT code", "known_error": "In our tests on 61 crystals, our DFT code and VASP agreed within 0.05 eV on a centre and 1 point on a share nine times in ten, but another choice of orbitals often changes a share by 10 to 60% of itself, and typically moves a centre by 0.1 eV, or by 0.3 for an early metal's d and 0.7 for a metal's p."}, "notes": ["Our DFT code projects the states on free atoms' orbitals, made orthogonal by Löwdin's method, and our own script averages over energy, so counts and shares are approximate.", "A shell's centre is the mean energy of the middle 80% of its filled states, over all its element's atoms, and its marks are the means around their 10% and 90% points. Its count includes its share of the bonds, so a formally empty shell has one too.", "Energies are from the valence-band top, and states are counted down to −17 eV. A shell may have gaps between its marks, so its centre is a mean and needn't be a level. Weight in a distant band can pull a mark far out, and the centre too.", "The shares of the highest filled and the lowest empty state are means over any states that are degenerate with them. Those within 0.3 eV can differ, since a flatter band nearby can outweigh that state.", "The rest of the states lies in shells that aren't named, such as most elements' outer s, or in no orbital, as between the atoms. Most metals' empty p shells aren't projected on, so their neighbours' counts and shares take in part of that weight.", "The empty d shell of Ba is projected on for the shares, and not for the counts.", "The d shell of Ba is wide enough to take in part of the neighbours' states, so its weight in the filled states can be too high.", "These states are calculated without spin–orbit coupling, which would split Ba 5p and Te 5p.", "The remaining notes are on the crystal's structure and ground state.", "The gap in r²SCAN+rVV10 is typically 20 to 30% too narrow, by our tests.", "With spin–orbit coupling a gap in r²SCAN+rVV10 is usually too narrow, so it needn't be nearer the real one than the gap without."], "caution": "The crystal's structure or ground state is in some doubt; see the notes after the results.", "structure": {"cell": {"a": 10.099, "b": 15.789, "c": 10.092, "beta": 90.97}, "sites": [["Ba", "4e", 0, 0.0381, 0.25], ["Ba", "8f", 0.0861, 0.3575, 0.0148], ["Ga", "8f", 0.1837, 0.1581, 0.5633], ["Te", "8f", 0.0705, 0.137, 0.9544], ["Te", "8f", 0.1757, 0.4603, 0.3265], ["Te", "8f", 0.22, 0.3072, 0.6776]], "relaxed_in": "r²SCAN+rVV10", "starting_structure": "a guess, made by putting other elements into another crystal's structure, and relaxing or resizing it with learned potentials"}, "values": {"filled_shells": {"Ba 5p": {"electrons_per_atom": 6.0, "centre_eV": -13.29, "lower_mark_eV": -13.5, "upper_mark_eV": -12.7}, "Ga 4s": {"electrons_per_atom": 1.1, "centre_eV": -6.92, "lower_mark_eV": -11.5, "upper_mark_eV": -4.7}, "Ga 4p": {"electrons_per_atom": 2.0, "centre_eV": null, "lower_mark_eV": null, "upper_mark_eV": -1.7}, "Te 5s": {"electrons_per_atom": 1.8, "centre_eV": -10.4, "lower_mark_eV": -11.6, "upper_mark_eV": -7.5}, "Te 5p": {"electrons_per_atom": 4.8, "centre_eV": -1.76, "lower_mark_eV": -4.1, "upper_mark_eV": -0.6}}, "shares_within_0.3_eV_of_the_valence_band_top_percent": {"Te 5p": 91, "Ba 5d": 6, "Ga 4p": 1, "Te 5s": 1, "the rest": 2}, "shares_within_0.3_eV_of_the_conduction_band_bottom_percent": {"Te 5p": 32, "Ga 4s": 31, "Ba 5d": 23, "Ga 4p": 4, "Te 5s": 3, "the rest": 7}, "shares_of_the_highest_filled_state_percent": {"Te 5p": 93, "Ba 5d": 4, "Te 5s": 1, "Ga 4p": 1, "the rest": 2}, "shares_of_the_lowest_empty_state_percent": {"Te 5p": 31, "Ga 4s": 28, "Ba 5d": 25, "Ga 4p": 5, "Te 5s": 4, "the rest": 7}}, "ground_state": {"method": "r²SCAN+rVV10", "program": "our DFT code", "energy_above_hull_meV_per_atom": 37, "magnetic_order": "none"}, "notes_on_the_results": {"notes": ["Part of Ga 4p lies far down, among the s bands, which pull its lower mark down to −10.8 eV, and can pull its centre too, which comes out at −4.83 eV, so neither is given as a value.", "The highest energy at which Ba 5p holds most of the states is −12.91 eV, and the next band begins 1.10 eV above that.", "The remaining notes are on the crystal's structure and ground state.", "The ground state's band edges weren't searched for again with spin–orbit coupling, so its gap with that may be too wide."]}, "run_times": {"this_property": ["Our DFT code, r²SCAN+rVV10 single point with density of states, 2 runs (22 atoms, 3×3×3 k-mesh, 294-point k-mesh for the density of states): 1.9 to 2.0 min each on 16 vCPUs (AMD EPYC).", "Of these, the runs added for the analysis of the shells (methods run: r²SCAN+rVV10) used 30 vCPU-minutes.", "Of these, the runs added for the analysis of the band edges (methods run: r²SCAN+rVV10) used 32 vCPU-minutes.", "A calculation may also rest on runs that weren't added for it."]}}